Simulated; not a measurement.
{"reaction": "In(C2H5)2Cl + Zn(C2H5)2 → In(C2H5)3 + Zn(C2H5)Cl", "what": "Exchange of ligands in the gas: Cl on In changes places with C2H5 on the Zn of Zn(C2H5)2.", "about": "One reaction of two uncharged molecules in the gas. The first is a precursor for atomic layer or chemical vapour deposition, a fragment of one or the product of its earlier exchanges, and the other a co-reactant, etchant, by-product or radical that it may meet. Such reactions run where doses overlap, and are only analogues of those on a surface. The reaction was listed by rule, so the same pair may react faster in another way, and its molecules may never have been made. Each is taken as a monomer, though some, such as BH3 and many of Al's, dimerise. Formulas show which atoms are joined, and no multiple bonds.", "method": {"program": "PySCF 2.15.1, in Gaussian basis sets with density fitting. Elements beyond Kr have scalar-relativistic core potentials, and lighter ones no relativity.", "search": "The learned potential OrbMol-v2 searched each molecule's shapes, conformers and spins. It sought the path from random guesses with the bonds half made, and by drawing the free molecules together, and followed each saddle down on both sides. Isomers of one complex are taken to interconvert freely.", "structures": "The lowest few forms of each molecule and the lowest path's saddles were relaxed in ωB97X-D3(BJ), in def2-TZVP with def2-SVP on C and H. So were that path's intermediates, and the reactants' complex and the deepest one where the potential binds them by over 34 kJ/mol, in one whole spin. That functional also gave the harmonic vibrations (by finite differences), the dipoles, the Mayer bond orders and the Hirshfeld charges, whose free atoms are spherical, spin-restricted Hartree–Fock ones.", "energies": "Single points on those structures in def2-TZVPD, with no counterpoise correction. ωB97M-V is the main method, and each molecule has the spin that is lowest in it. Open shells are unrestricted, and so is a singlet saddle, pair's complex or molecule with a partly filled d shell, where ωB97X-D3(BJ) finds that lower. Those states were tested for stability only in that functional, from which the others start. The d⁰ molecules of Cr, Ru and Os were tested too, unless a doubt says otherwise, but are taken as open shells only where all four functionals prefer that by 8 kJ/mol or more, since exact exchange favours it. Other singlet molecules are restricted and untested. r²SCAN has no exact exchange, and usually puts barriers too low. Spin–orbit coupling is left out, but for the levels of free O, OH and halogen atoms, which are from separate first-order PBE0 runs in our DFT code.", "CCSD(T)": "On restricted Hartree–Fock orbitals with a frozen core, in def2-TZVPP, plus MP2's change on going to def2-QZVPP. It isn't extrapolated to a complete basis. Transition metals' outer s and p shells, and the d shells of Ga to Br and In to I, are correlated in these valence bases with no counterpoise correction, which overbinds their saddles and complexes (by up to 26 kJ/mol, or 39%, in a few tests in MP2).", "thermal_terms": "Ideal gases at 1 bar, of rigid rotors with unscaled harmonic vibrations, each in one conformer. The entropy of modes under about 100 cm⁻¹ is damped by Grimme's formula. All the methods share these terms.", "rates": "Transition-state theory from the free reactants over each saddle, with Eckart's tunnelling. That is in series with their meeting, as hard spheres 5 Å across, and with the products' parting, by detailed balance with such a meeting (or for a single product, with its falling apart at kT/h). They're forward rates, in the limit of high pressure, with any complex in a steady state. An error of 10 kJ/mol changes one eightfold at 300 °C. The shared entropies' error can be tenfold too, and isn't in the spread."}, "known_errors": ["Against measurements on small molecules, ωB97M-V missed three of our five marks. Its reaction enthalpies are off by 7 kJ/mol on average (8%) in 27 cases with no transition metal, which passed, and by 20 (24%) in 14 with one, which missed. Its 16 rates of abstraction are off threefold on average, which passed. Its 12 other rates are off twentyfold, and their changes between like cases by 106%, which missed. The worst are its only two of transition metals: Ti(NMe2)4 with NH3 is ten million times too slow, for no known reason, and Fe(CO)4 with H2, which changes spin, 20,000 times too fast. Its 20 activation energies are off by 7 kJ/mol (42%), which missed. In that order CCSD(T), which lacks that Ti case, is off by 6%, 16%, elevenfold, eightfold and 21%. Four more cases have no calculated rate. Nearly all the rates are of silanes and germanes, and none is of Mo, W, Ru, Rh or Ir, nor of an exchange between centres, a silylation, an addition to an oxo or a transfer of O.", "In 47 random cases with a rate, most of them small, a separate search from other random starts gave one over ten times higher in 1 (2%), by 300,000 times, and over ten times lower in 2.", "DFT refines only the potential's lowest saddle for a stage, unless that fails. "], "molecules": {"In(C2H5)2Cl": {"spin": "singlet", "reacting_bonds": ["In–Cl 2.37 Å, order 0.91"], "charges_e": ["In +0.60"], "dipole_D": 3.81, "symmetry_number": 1}, "Zn(C2H5)2": {"spin": "singlet", "reacting_bonds": ["Zn–C 1.96 Å, order 0.97"], "charges_e": ["Zn +0.48"], "dipole_D": 0.13, "symmetry_number": 2}, "In(C2H5)3": {"spin": "singlet", "reacting_bonds": ["In–C 2.16 Å, order 0.98"], "charges_e": ["In +0.57"], "dipole_D": 0.01, "symmetry_number": 3}, "Zn(C2H5)Cl": {"spin": "singlet", "reacting_bonds": ["Zn–Cl 2.11 Å, order 1.02"], "charges_e": ["Zn +0.50"], "dipole_D": 2.61, "symmetry_number": 1}}, "reaction_enthalpy_at_298_K_kJ_mol": {"ωB97M-V": 4.1, "PW6B95-D3(BJ)": 7.4, "PBE0-D3(BJ)": 5.9, "r²SCAN-D4": 10.0, "CCSD(T)": 5.1, "range": "5.9 kJ/mol, of values near zero", "signs": "agree"}, "of_which_zero_point_kJ_mol": -1.4, "reaction_entropy_at_298_K_J_mol_K": -16.4, "ωB97M-V_reaction_free_energy_at_1_bar_kJ_mol": {"100 °C": 10.4, "200 °C": 12.2, "300 °C": 14.1, "400 °C": 16.1}, "paths": [{"whole_spin": "singlet", "tries": 124, "path": "The lowest found. A lower one may exist.", "stages": [{"no_barrier": "On the potential the free products can fall together into the reactants' complex with no barrier. ωB97X-D3(BJ) single points at 24 places on that approach, from +4 to -86 kJ/mol over those molecules in their lowest spins, show none over 4 kJ/mol, though one between two of them wouldn't show, and that functional and basis tend to bind more than ωB97M-V does."}], "lowest_complexes_found": [{"what": "an intermediate with both the old and the new bonds, off the path that was found", "enthalpy_over_the_free_reactants_at_298_K_kJ_mol": {"ωB97M-V": -60.8, "PW6B95-D3(BJ)": -59.2, "PBE0-D3(BJ)": -58.0, "r²SCAN-D4": -62.0, "range": "4.0 kJ/mol, 7% of their mean size", "signs": "agree"}, "entropy_at_298_K_J_mol_K": -206.7, "parting": ["In–Cl 2.54 Å, order 0.41", "Zn–C 2.11 Å, order 0.76"], "forming": ["In–C 2.46 Å, order 0.24", "Zn–Cl 2.38 Å, order 0.57"], "charge_on_the_first_reactants_atoms_e": -0.04}]}], "rates": {"no_saddle": "The methods enter only by the reaction's free energy, so their agreement says nothing of the rate's error.", "°C": [100, 200, 300, 400], "log10_rate_constant_cm3_per_molecule_and_s": {"ωB97M-V": [-11.1, -10.9, -10.8, -10.7], "PW6B95-D3(BJ)": [-11.5, -11.3, -11.1, -11.0], "PBE0-D3(BJ)": [-11.3, -11.1, -11.0, -10.9], "r²SCAN-D4": [-11.9, -11.6, -11.3, -11.2], "CCSD(T)": [-11.2, -11.0, -10.9, -10.8], "range": [0.8, 0.7, 0.5, 0.5]}, "ωB97M-V_log10_chance_per_collision": [-1.5, -1.4, -1.3, -1.3], "ωB97M-V_limited_at_300_°C_by": "the products' parting, so this is only a ceiling, and the need to line up can make the real rate far lower"}, "run_times": ["search over shapes, conformers and spins, with the learned potential OrbMol-v2, 4 runs (9 to 22 atoms): 19 to 55 s each on 4 vCPUs (AMD EPYC).", "ωB97X-D3(BJ) relaxations and vibrations, and single points in four functionals, in PySCF, 3 runs (15 to 22 atoms): 303 to 1,519 s each on 8 vCPUs (AMD EPYC).", "ωB97X-D3(BJ) relaxations and vibrations, and single points in four functionals, in PySCF (9 atoms): 205 s on 4 vCPUs (AMD EPYC).", "search for a reaction's path, with the learned potential OrbMol-v2 (31 atoms): 1,920 s on 16 vCPUs (AMD EPYC).", "ωB97X-D3(BJ) single points along a path, in PySCF (31 atoms): 1,139 s on 16 vCPUs (Intel Xeon).", "ωB97X-D3(BJ) relaxation of a complex, its vibrations, and single points in four functionals, in PySCF, 2 runs (31 atoms): 6,082 to 7,960 s each on 16 vCPUs (AMD EPYC).", "CCSD(T) in a triple-zeta basis, and MP2 in that and a quadruple-zeta one, in PySCF, 2 runs (15 to 16 atoms): 1,568 to 2,261 s each on 16 vCPUs (AMD EPYC).", "CCSD(T) in a triple-zeta basis, and MP2 in that and a quadruple-zeta one, in PySCF (22 atoms): 4,580 s on 32 vCPUs (AMD EPYC).", "CCSD(T) in a triple-zeta basis, and MP2 in that and a quadruple-zeta one, in PySCF (9 atoms): 350 s on 8 vCPUs (AMD EPYC)."]}